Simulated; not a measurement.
{"reaction": "MoO2F2 + AlH3 → MoH(O)2F + AlH2F", "what": "Exchange of ligands in the gas: F on Mo changes places with H on the Al of AlH3.", "about": "One reaction of two uncharged molecules in the gas. The first is a precursor for atomic layer or chemical vapour deposition, a fragment of one or the product of its earlier exchanges, and the other a co-reactant, etchant, by-product or radical that it may meet. Such reactions run where doses overlap, and are only analogues of those on a surface. The reaction was listed by rule, so the same pair may react faster in another way, and its molecules may never have been made. Each is taken as a monomer, though some, such as BH3 and many of Al's, dimerise. Formulas show which atoms are joined, and no multiple bonds.", "method": {"program": "PySCF 2.15.1, in Gaussian basis sets with density fitting. Elements beyond Kr have scalar-relativistic core potentials, and lighter ones no relativity.", "search": "The learned potential OrbMol-v2 searched each molecule's shapes, conformers and spins. It sought the path from random guesses with the bonds half made, and by drawing the free molecules together, and followed each saddle down on both sides. Isomers of one complex are taken to interconvert freely.", "structures": "The lowest few forms of each molecule and the lowest path's saddles were relaxed in ωB97X-D3(BJ), in def2-TZVP with def2-SVP on C and H. So were that path's intermediates, and the reactants' complex and the deepest one where the potential binds them by over 34 kJ/mol, in one whole spin. That functional also gave the harmonic vibrations (by finite differences), the dipoles, the Mayer bond orders and the Hirshfeld charges, whose free atoms are spherical, spin-restricted Hartree–Fock ones.", "energies": "Single points on those structures in def2-TZVPD, with no counterpoise correction. ωB97M-V is the main method, and each molecule has the spin that is lowest in it. Open shells are unrestricted, and so is a singlet saddle, pair's complex or molecule with a partly filled d shell, where ωB97X-D3(BJ) finds that lower. Those states were tested for stability only in that functional, from which the others start. The d⁰ molecules of Cr, Ru and Os were tested too, unless a doubt says otherwise, but are taken as open shells only where all four functionals prefer that by 8 kJ/mol or more, since exact exchange favours it. Other singlet molecules are restricted and untested. r²SCAN has no exact exchange, and usually puts barriers too low. Spin–orbit coupling is left out, but for the levels of free O, OH and halogen atoms, which are from separate first-order PBE0 runs in our DFT code.", "CCSD(T)": "On restricted Hartree–Fock orbitals with a frozen core, in def2-TZVPP, plus MP2's change on going to def2-QZVPP. It isn't extrapolated to a complete basis. Transition metals' outer s and p shells, and the d shells of Ga to Br and In to I, are correlated in these valence bases with no counterpoise correction, which overbinds their saddles and complexes (by up to 26 kJ/mol, or 39%, in a few tests in MP2).", "thermal_terms": "Ideal gases at 1 bar, of rigid rotors with unscaled harmonic vibrations, each in one conformer. The entropy of modes under about 100 cm⁻¹ is damped by Grimme's formula. All the methods share these terms.", "rates": "Transition-state theory from the free reactants over each saddle, with Eckart's tunnelling. That is in series with their meeting, as hard spheres 5 Å across, and with the products' parting, by detailed balance with such a meeting (or for a single product, with its falling apart at kT/h). They're forward rates, in the limit of high pressure, with any complex in a steady state. An error of 10 kJ/mol changes one eightfold at 300 °C. The shared entropies' error can be tenfold too, and isn't in the spread."}, "known_errors": ["Against measurements on small molecules, ωB97M-V missed three of our five marks. Its reaction enthalpies are off by 7 kJ/mol on average (8%) in 27 cases with no transition metal, which passed, and by 20 (24%) in 14 with one, which missed. Its 16 rates of abstraction are off threefold on average, which passed. Its 12 other rates are off twentyfold, and their changes between like cases by 106%, which missed. The worst are its only two of transition metals: Ti(NMe2)4 with NH3 is ten million times too slow, for no known reason, and Fe(CO)4 with H2, which changes spin, 20,000 times too fast. Its 20 activation energies are off by 7 kJ/mol (42%), which missed. In that order CCSD(T), which lacks that Ti case, is off by 6%, 16%, elevenfold, eightfold and 21%. Four more cases have no calculated rate. Nearly all the rates are of silanes and germanes, and none is of Mo, W, Ru, Rh or Ir, nor of an exchange between centres, a silylation, an addition to an oxo or a transfer of O.", "In 47 random cases with a rate, most of them small, a separate search from other random starts gave one over ten times higher in 1 (2%), by 300,000 times, and over ten times lower in 2.", "DFT refines only the potential's lowest saddle for a stage, unless that fails. "], "molecules": {"MoO2F2": {"spin": "singlet", "reacting_bonds": ["Mo–F 1.84 Å, order 0.82"], "charges_e": ["Mo +1.10"], "dipole_D": 0.82, "symmetry_number": 2}, "AlH3": {"spin": "singlet", "reacting_bonds": ["Al–H 1.59 Å, order 0.95"], "charges_e": ["Al +0.49"], "dipole_D": 0.0, "symmetry_number": 6}, "MoH(O)2F": {"spin": "singlet", "reacting_bonds": ["Mo–H 1.70 Å, order 0.93"], "charges_e": ["Mo +0.97"], "dipole_D": 1.45, "symmetry_number": 1}, "AlH2F": {"spin": "singlet", "reacting_bonds": ["Al–F 1.66 Å, order 1.08"], "charges_e": ["Al +0.61"], "dipole_D": 1.37, "symmetry_number": 2}}, "reaction_enthalpy_at_298_K_kJ_mol": {"ωB97M-V": -66.5, "PW6B95-D3(BJ)": -62.4, "PBE0-D3(BJ)": -57.9, "r²SCAN-D4": -50.3, "CCSD(T)": -71.4, "range": "21.1 kJ/mol, 34% of their mean size", "signs": "agree"}, "of_which_zero_point_kJ_mol": 3.9, "reaction_entropy_at_298_K_J_mol_K": 20.8, "ωB97M-V_reaction_free_energy_at_1_bar_kJ_mol": {"100 °C": -74.2, "200 °C": -76.2, "300 °C": -78.1, "400 °C": -80.0}, "paths": [{"whole_spin": "singlet", "tries": 192, "path": "The lowest that one search found. A lower one may exist.", "another_search": "Those tries were in two searches, and the other's path is 2.2 powers of ten slower at 300 °C in ωB97M-V.", "stages": [{"no_barrier": "On the potential the free reactants can fall together into an intermediate with both the old and the new bonds with no barrier. ωB97X-D3(BJ) single points at 20 places on that approach, from +0 to -133 kJ/mol over those molecules in their lowest spins, show none over 4 kJ/mol, though one between two of them wouldn't show, and that functional and basis tend to bind more than ωB97M-V does."}, {"saddle_between": "an intermediate with both the old and the new bonds and the products' complex, by descents in DFT", "imaginary_mode_cm-1": "211i", "enthalpy_over_the_free_reactants_at_298_K_kJ_mol": {"ωB97M-V": -101.4, "PW6B95-D3(BJ)": -102.2, "PBE0-D3(BJ)": -94.2, "r²SCAN-D4": -93.1, "CCSD(T)": -106.1, "range": "13.0 kJ/mol, 13% of their mean size", "signs": "agree"}, "of_which_zero_point_kJ_mol": 10.2, "entropy_at_298_K_J_mol_K": -145.0, "parting": ["Mo–F 2.33 Å, order 0.20", "Al–H 2.33 Å, order 0.09"], "forming": ["Mo–H 1.72 Å, order 0.86", "Al–F 1.72 Å, order 0.80"], "charge_on_the_first_reactants_atoms_e": -0.15, "structure_Å": "Mo 0.00 0.00 0.00; F 1.76 -0.31 0.48; F -0.09 -2.22 0.69; O -0.55 -0.59 -1.46; O -0.18 1.65 -0.05; Al -1.72 -2.47 0.20; H -1.92 -3.16 -1.19; H -1.42 -0.28 0.93; H -2.77 -2.39 1.37"}], "lowest_complexes_found": [{"what": "the products' complex", "enthalpy_over_the_free_reactants_at_298_K_kJ_mol": {"ωB97M-V": -222.3, "PW6B95-D3(BJ)": -220.3, "PBE0-D3(BJ)": -218.1, "r²SCAN-D4": -212.4, "range": "9.9 kJ/mol, 5% of their mean size", "signs": "agree"}, "entropy_at_298_K_J_mol_K": -142.2, "parting": ["Mo–F 3.68 Å, order 0.00", "Al–H 3.44 Å, order 0.00"], "forming": ["Mo–H 1.68 Å, order 0.94", "Al–F 1.65 Å, order 1.09"], "other_bonds_between_the_two": ["Mo–Al 2.80 Å, order 0.22", "Mo–H 1.75 Å, order 0.73", "O–Al 1.76 Å, order 0.90"], "charge_on_the_first_reactants_atoms_e": -0.3}, {"what": "the reactants' complex", "enthalpy_over_the_free_reactants_at_298_K_kJ_mol": {"ωB97M-V": -123.6, "PW6B95-D3(BJ)": -128.2, "PBE0-D3(BJ)": -128.3, "r²SCAN-D4": -134.5, "range": "10.9 kJ/mol, 8% of their mean size", "signs": "agree"}, "entropy_at_298_K_J_mol_K": -145.7, "parting": ["Mo–F 1.85 Å, order 0.85", "Al–H 1.81 Å, order 0.33"], "forming": ["Mo–H 1.83 Å, order 0.61", "Al–F 3.78 Å, order 0.00"], "other_bonds_between_the_two": ["Mo–Al 2.81 Å, order 0.26", "O–Al 1.82 Å, order 0.71"], "charge_on_the_first_reactants_atoms_e": -0.05}, {"what": "an intermediate with both the old and the new bonds", "enthalpy_over_the_free_reactants_at_298_K_kJ_mol": {"ωB97M-V": -125.6, "PW6B95-D3(BJ)": -129.9, "PBE0-D3(BJ)": -126.0, "r²SCAN-D4": -129.0, "range": "4.3 kJ/mol, 3% of their mean size", "signs": "agree"}, "entropy_at_298_K_J_mol_K": -143.3, "parting": ["Mo–F 2.13 Å, order 0.29", "Al–H 1.76 Å, order 0.37"], "forming": ["Mo–H 1.83 Å, order 0.55", "Al–F 1.78 Å, order 0.64"], "other_bonds_between_the_two": ["Mo–Al 2.95 Å, order 0.21"], "charge_on_the_first_reactants_atoms_e": -0.06}, {"what": "an intermediate that of the reacting bonds has only the old Mo–F and the new Mo–H, off the path that was found", "enthalpy_over_the_free_reactants_at_298_K_kJ_mol": {"ωB97M-V": -111.5, "PW6B95-D3(BJ)": -114.2, "PBE0-D3(BJ)": -110.5, "r²SCAN-D4": -117.7, "range": "7.2 kJ/mol, 6% of their mean size", "signs": "agree"}, "entropy_at_298_K_J_mol_K": -150.6, "parting": ["Mo–F 1.84 Å, order 0.86", "Al–H 3.30 Å, order 0.00"], "forming": ["Mo–H 1.67 Å, order 0.95", "Al–F 3.95 Å, order 0.00"], "other_bonds_between_the_two": ["Mo–Al 2.69 Å, order 0.13", "O–Al 1.89 Å, order 0.64", "O–Al 1.98 Å, order 0.52"], "charge_on_the_first_reactants_atoms_e": -0.11}]}], "rates": {"caution": "Some of these results are doubtful; see the notes after them.", "°C": [100, 200, 300, 400], "log10_rate_constant_cm3_per_molecule_and_s": {"ωB97M-V": [-9.4, -9.3, -9.3, -9.2], "PW6B95-D3(BJ)": [-9.4, -9.3, -9.3, -9.2], "PBE0-D3(BJ)": [-9.4, -9.3, -9.3, -9.2], "r²SCAN-D4": [-9.4, -9.3, -9.3, -9.2], "CCSD(T)": [-9.4, -9.3, -9.3, -9.2], "range": [0.0, 0.0, 0.0, 0.0]}, "ωB97M-V_log10_chance_per_collision": [0.0, 0.0, 0.0, 0.0], "ωB97M-V_limited_at_300_°C_by": "the reactants' meeting, so this is only a ceiling, and the need to line up can make the real rate far lower", "ωB97M-V_tunnelling_factor_at_the_highest_saddle": [1.0, 1.0, 1.0, 1.0], "notes_on_the_results": {"caution": ["The other search's path has a saddle, whose enthalpy in ωB97M-V is -30 kJ/mol over the free reactants, and gives a log10 rate constant of -11.4 at 300 °C. The path here may go through as narrow a pass, whose entropy its ceiling leaves out, so the real rate may be as low as that."]}}, "doubts": ["Some of these results are doubtful; see the notes after them."], "notes_on_the_results": {"doubts": ["Its highest saddle lies below the free reactants in electronic energy, where transition-state theory overstates the rate.", "At 100 °C and 1 bar a complex's free energy in ωB97M-V is 95 kJ/mol under both the free reactants' and the products'. So once collisions have cooled it the pair can be held there, and the products may come far more slowly than this rate, which counts only free reactants.", "The other search's path has a saddle, whose enthalpy in ωB97M-V is -30 kJ/mol over the free reactants, and gives a log10 rate constant of -11.4 at 300 °C. The path here may go through as narrow a pass, whose entropy its ceiling leaves out, so the real rate may be as low as that."]}, "run_times": ["search over shapes, conformers and spins, with the learned potential OrbMol-v2, 4 runs (4 to 5 atoms): 10 to 15 s each on 4 vCPUs (AMD EPYC, Intel Xeon).", "ωB97X-D3(BJ) relaxations and vibrations, and single points in four functionals, in PySCF (5 atoms): 117 s on 8 vCPUs (AMD EPYC).", "ωB97X-D3(BJ) relaxations and vibrations, and single points in four functionals, in PySCF, 3 runs (4 to 5 atoms): 15 to 129 s each on 4 vCPUs (AMD EPYC).", "search for a reaction's path, with the learned potential OrbMol-v2, 2 runs (9 atoms): 154 to 354 s each on 16 vCPUs (AMD EPYC).", "ωB97X-D3(BJ) saddle search and vibrations, and single points in four functionals, in PySCF, 3 runs (9 atoms): 880 to 1,207 s each on 8 vCPUs (AMD EPYC).", "ωB97X-D3(BJ) relaxation of a complex, its vibrations, and single points in four functionals, in PySCF, 6 runs (9 atoms): 405 to 579 s each on 8 vCPUs (AMD EPYC, Intel Xeon).", "CCSD(T) in a triple-zeta basis, and MP2 in that and a quadruple-zeta one, in PySCF, 3 runs (9 atoms): 483 to 1,622 s each on 16 vCPUs (AMD EPYC, Intel Xeon).", "ωB97X-D3(BJ) single points along a path, in PySCF (9 atoms): 334 s on 8 vCPUs (AMD EPYC).", "CCSD(T) in a triple-zeta basis, and MP2 in that and a quadruple-zeta one, in PySCF, 2 runs (5 atoms): 140 to 209 s each on 8 vCPUs (AMD EPYC, Intel Xeon).", "CCSD(T) in a triple-zeta basis, and MP2 in that and a quadruple-zeta one, in PySCF, 2 runs (4 atoms): 7 to 49 s each on 4 vCPUs (AMD EPYC)."]}